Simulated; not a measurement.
{"formula": "WMo4Si3", "space_group": "I4/mcm", "property": "Bader charges", "method": {"name": "r²SCAN, with Bader's analysis of the density", "program": "our DFT code", "known_error": "In our tests on over 100 crystals, our DFT code's and VASP's mean charges of an element differed by 0.01 e in the median, and by about 0.3 e at most, in perchlorates, where our DFT code's match a calculation with all the electrons."}, "notes": ["A Bader charge is not an oxidation state: in a salt it's usually smaller, and in an alloy it also counts how the atoms share the space.", "Our own script averages the atoms' charges, and gives any maximum of the density on a bond between two like atoms of a non-metal or metalloid to those atoms.", "Electrons between the atoms, as in an electride, count as an atom's unless the density has a maximum there.", "The values leave out spin–orbit coupling."], "values": {"mean_charges_e": {"W": 0.14, "Mo": 0.36, "Si": -0.53}, "mean_basin_volumes_Å3": {"W": 15.0, "Mo": 14.5, "Si": 13.7}}, "structure": {"cell": {"a": 9.62, "c": 4.933}, "sites": [["W", "4b", 0, 0.5, 0.25], ["Mo", "16k", 0.0761, 0.2241, 0], ["Si", "4a", 0, 0, 0.25], ["Si", "8h", 0.1678, 0.6678, 0]], "relaxed_in": "r²SCAN", "starting_structure": "a guess, made by putting other elements into another crystal's structure, and relaxing or resizing it with learned potentials"}, "ground_state": {"method": "r²SCAN", "program": "our DFT code", "energy_above_hull_meV_per_atom": 4, "magnetic_order": "none"}, "run_times": {"this_property": ["Our DFT code, r²SCAN single point with Bader charges (16 atoms, 375 k-points): 46 s on 4 vCPUs (AMD EPYC)."]}}